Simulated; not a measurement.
{"subject": "Segregation of Cl to the (11-23)[1-100] symmetric tilt boundary of Ru (hcp)", "series": ["Guests at the (11-23)[1-100] symmetric tilt boundary of Ru (hcp), in which the guest changes", "Cl at the grain boundaries of Ru (hcp), in which the boundary changes", "Cl at the (11-23)[1-100] symmetric tilt boundary of hcp metals, in which the host changes"], "method": "Plane-wave PAW r²SCAN, at a cutoff of 450 eV, with no spin–orbit coupling, zero-point energy or entropy. The periodic cell has 156 sites and one guest for every 0.83 nm² of the boundary, 9.2 Å from its images. Its size is fixed, and its second boundary, whose atoms are held, is 13.0 Å away. The learned potential PET-MAD proposed forms at the boundary from 64 starts. r²SCAN relaxed 7 of those forms, mostly the likeliest to be lowest. The perfect crystal, in a cell of 96 sites, was searched likewise. The starts had the guest both on sites and in holes, and an atom that it replaces goes to the perfect crystal. A guest beside a vacancy wasn't tried, and a large one may lie lower there. Relaxations ran to 0.015 eV/Å, looser than the program's default, on 4 k-points with a Gaussian smearing of 0.25 eV. Each energy is a single point on 25 k-points, at a smearing of 0.15 eV, with a search for lower electronic states, extrapolated to no smearing. In those the program solves a few k-points and interpolates to the rest, which isn't its default, and the search's trials take a coarser mesh. The other cells' meshes are about as dense. The other methods are such single points on r²SCAN's lowest structures, scaled to their own volume of Ru: PBEsol (390 eV, lengths × 0.9954) and RPBE (390 eV, lengths × 1.0116). Neighbours are an element's atoms up to 1.25 times as far as its nearest. A segregation energy is a form's energy less that of the guest's lowest form in the perfect crystal, so a negative one means that the boundary binds it. Whether the guest would dissolve or precipitate isn't tested.", "known_errors": "In our tests on 14 cases in metals, twice the area moved the lowest segregation energy by 0.04 eV on average (6% of the mean size, and at most 0.20 eV), and the change in the work of separation by 0.05 eV on average (5% of the mean size, and at most 0.39 eV). Harder searches on other potentials found a form over 0.05 eV lower, in the bulk or at the boundary, in none of 40 random cases, and on the faces in 1 of 40.", "lab_check": "This sort missed its lab check, of segregation energies in metals. Differences between guests' enthalpies in one metal were off by 0.43 eV, or 139% of their measured size. The median of three of our higher-energy boundaries stood for a polycrystal. Ours is the lowest site's energy at 0 K, while a measurement is made hot, and averages over many sites.", "clean_boundary": {"method": "r²SCAN", "crystal": "hcp", "disorientation_deg": 87.18, "energy_J_m2": 1.886, "excess_volume_A": 0.29, "work_of_separation_J_m2": 5.13, "roomiest_hole_radius_A": 2.09, "roomiest_hole_radius_in_the_bulk_A": 1.89, "repeat_in_coincidence_cells": 1, "found_by": "A search of 1,621 trials on interatomic potentials, ranked by the learned PET-MAD, varied the grains' slide, the boundary's number of atoms and its repeat, at the crystal's composition. r²SCAN relaxed the lowest candidates, and this is the lowest of those that ended soundly, or the simplest that ties with it."}, "in_the_perfect_crystal": [{"form": "in place of Ru", "r²SCAN": {"site_without_the_guest": {"neighbours": "12 Ru at a mean 2.67 Å", "Voronoi_volume_A3": 13.5}, "guest_off_that_site_A": 0.53, "guest_to_neighbours_A": {"Ru": [2.31, 2.31, 2.31, 2.82, 2.82, 2.82, 2.82, 2.83, 2.83]}, "guest_Voronoi_volume_A3": 14.2, "largest_move_of_the_host_A": 0.08, "guest_Bader_charge_e": -0.48}}], "at_the_boundary": [{"form": "in place of Ru, 0.4 Å from the plane", "such_places_per_nm2": 7.26, "r²SCAN": {"site_without_the_guest": {"neighbours": "10 Ru at a mean 2.67 Å", "Voronoi_volume_A3": 14.6}, "guest_off_that_site_A": 0.6, "guest_to_neighbours_A": {"Ru": [2.3, 2.34, 2.37, 2.41]}, "guest_Voronoi_volume_A3": 15.5, "largest_move_of_the_host_A": 0.28, "guest_Bader_charge_e": -0.52, "segregation_energy_eV": -2.21}}, {"form": "in place of Ru, on the plane (the roomiest site)", "such_places_per_nm2": 3.63, "r²SCAN": {"site_without_the_guest": {"neighbours": "12 Ru at a mean 2.77 Å", "Voronoi_volume_A3": 15.4}, "guest_off_that_site_A": 0.58, "guest_to_neighbours_A": {"Ru": [2.41, 2.45, 2.53, 2.55, 2.8, 2.82, 2.86, 2.99]}, "guest_Voronoi_volume_A3": 16.1, "largest_move_of_the_host_A": 0.24, "guest_Bader_charge_e": -0.52, "segregation_energy_eV": -1.74}}, {"form": "in place of Ru, 1.0 Å from the plane", "such_places_per_nm2": 7.26, "r²SCAN": {"site_without_the_guest": {"neighbours": "10 Ru at a mean 2.65 Å", "Voronoi_volume_A3": 14.2}, "guest_off_that_site_A": 0.7, "guest_to_neighbours_A": {"Ru": [2.25, 2.29, 2.34, 2.43]}, "guest_Voronoi_volume_A3": 15.2, "largest_move_of_the_host_A": 0.22, "guest_Bader_charge_e": -0.53, "segregation_energy_eV": -1.74}}, {"form": "in place of Ru, 1.7 Å from the plane", "such_places_per_nm2": 7.26, "r²SCAN": {"site_without_the_guest": {"neighbours": "11 Ru at a mean 2.66 Å", "Voronoi_volume_A3": 13.8}, "guest_off_that_site_A": 0.57, "guest_to_neighbours_A": {"Ru": [2.32, 2.34, 2.38, 2.6, 2.73, 2.74, 2.77]}, "guest_Voronoi_volume_A3": 14.7, "largest_move_of_the_host_A": 0.14, "guest_Bader_charge_e": -0.51, "segregation_energy_eV": -1.42}}, {"form": "in place of Ru, 1.4 Å from the plane", "such_places_per_nm2": 7.26, "r²SCAN": {"site_without_the_guest": {"neighbours": "11 Ru at a mean 2.68 Å", "Voronoi_volume_A3": 14.2}, "guest_off_that_site_A": 0.75, "guest_to_neighbours_A": {"Ru": [2.29, 2.34, 2.41, 2.5, 2.57]}, "guest_Voronoi_volume_A3": 15.0, "largest_move_of_the_host_A": 0.27, "guest_Bader_charge_e": -0.52, "segregation_energy_eV": -1.18}}, {"form": "interstitial, 0.5 Å from the plane", "such_places_per_nm2": 7.26, "r²SCAN": {"nearest_site_of_the_clean_cell_A": 1.18, "guest_to_neighbours_A": {"Ru": [2.31, 2.33, 2.35, 2.41, 2.41, 2.53]}, "guest_Voronoi_volume_A3": 13.9, "largest_move_of_the_host_A": 1.18, "guest_Bader_charge_e": -0.57, "segregation_energy_eV": -1.14}}, {"form": "in place of Ru, 3.6 Å from the plane (the tightest site)", "such_places_per_nm2": 7.26, "r²SCAN": {"site_without_the_guest": {"neighbours": "12 Ru at a mean 2.67 Å", "Voronoi_volume_A3": 13.4}, "guest_off_that_site_A": 0.53, "guest_to_neighbours_A": {"Ru": [2.32, 2.36, 2.4, 2.4, 2.77, 2.81, 2.85]}, "guest_Voronoi_volume_A3": 13.9, "largest_move_of_the_host_A": 0.19, "guest_Bader_charge_e": -0.5, "segregation_energy_eV": -0.31}}], "lowest_form": {"segregation_energy_eV": {"r²SCAN": -2.21, "PBEsol": -2.11, "RPBE": -2.0}, "agreement": "The methods agree on the sign. In r²SCAN, PBEsol and RPBE the boundary binds the guest. They span 0.21 eV, or 10% of the largest."}, "cohesion": {"method": "The cell is parted at the weakest cut that was found for the clean boundary (others may be as weak) by 13 Å of vacuum, with a dipole correction, and relaxed. The change in the work of separation is the guest's energy on the faces less that in its lowest form at the boundary (Rice and Wang's measure), so a positive one strengthens it and a negative one embrittles it. This is ideal brittle parting, with no plasticity, and it matters only as far as the guest gathers there. r²SCAN relaxed 5 of the potential's forms on the faces.", "lab_check": "This sort passed its lab check, of the sign of a guest's effect on cohesion in metals. Most of those measurements are loose, and the size of the change is unchecked.", "doubts": ["Some of these results are doubtful; see the notes after them."], "with_the_guest_in_its_lowest_form_on_or_just_under_either_face": {"form": "1.8 Å beyond the outermost plane of a face, with one Ru site left empty on the other face", "r²SCAN": {"site_without_the_guest": {"neighbours": "6 Ru at a mean 2.59 Å"}, "guest_to_neighbours_A": {"Ru": [2.39, 2.39]}, "largest_move_of_the_host_A": 0.09, "guest_Bader_charge_e": -0.51, "change_in_work_function_eV": 0.3, "segregation_energy_eV": -6.67}, "change_in_work_of_separation_eV_per_guest": {"r²SCAN": -4.47, "PBEsol": -4.25, "RPBE": -4.43}, "at_this_coverage": {"r²SCAN": {"J_m2": -0.87, "percent_of_the_clean_work": -16.9}}, "agreement": "The methods agree on the sign. In r²SCAN, PBEsol and RPBE it lowers the work of separation of the boundary. They span 0.22 eV, or 5% of the largest."}, "with_the_guest_left_where_that_cut_finds_it": "the same form", "notes_on_the_results": {"doubts": ["In r²SCAN, on the faces, the cell without the guest is magnetic, which may be an artefact."]}}, "structure": {"about": "The lowest form at the boundary, relaxed in r²SCAN, in Å, from the guest outwards. The boundary is normal to z.", "cell": [[7.025, -5.884, 0.0], [7.025, 5.884, 0.0], [0.0, 0.0, 26.038]], "atoms": "Cl 0.00 0.00 0.00; Ru -1.61 -1.01 -1.28; Ru 0.33 -0.96 2.11; Ru -2.04 -0.01 1.22; Ru -0.73 1.60 -1.65; Ru 2.74 -0.01 0.97; Ru 0.79 -1.90 -2.15; Ru 1.65 2.45 -0.77; Ru -0.50 1.60 2.55; Ru 1.58 0.61 -2.66; Ru 1.80 -2.55 0.52; Ru 1.79 2.48 1.65; Ru 3.13 -1.03 -1.23; Ru -0.64 3.43 0.45; Ru -0.71 -3.48 -0.78; Ru -0.77 -0.35 -3.65; Ru -0.53 -3.45 1.64; Ru -2.96 -2.51 0.48; Ru -3.04 2.38 -0.76; Ru 1.87 0.65 3.51; Ru -4.08 -0.02 -0.22; Ru -2.04 -1.88 3.02; Ru -2.90 2.45 1.67; Ru -3.14 0.60 -2.67; Ru 2.64 -1.83 3.00; Ru 0.78 3.06 -3.16; Ru 3.89 1.53 -1.57; Ru -1.58 -2.82 -3.15; Ru -0.47 -0.32 4.52; Ru -2.84 0.63 3.58; Ru -1.58 4.01 -2.12; Ru -3.93 -1.85 -2.10; Ru 1.57 -4.34 -1.59; Ru -1.57 2.13 -4.11; Ru 0.31 -2.79 4.04; Ru -4.35 -0.94 2.13; Ru 1.55 -1.27 -4.61; Ru 0.29 4.05 3.00; Ru 4.18 1.55 2.47; Ru 0.74 4.92 -1.24; Ru 3.11 -2.84 -3.16; Ru 0.77 1.20 -5.09; Ru 5.31 0.01 -0.18; Ru 1.86 -4.30 2.53; Ru 3.91 -0.35 -3.63; Ru 0.31 2.17 4.99; Ru 4.94 -0.95 2.11; Ru -2.03 3.10 4.05; Ru 3.11 2.14 -4.11; Ru 0.77 -3.72 -4.09; Ru -3.14 -1.28 -4.59; Ru 2.66 3.09 4.04; Ru 1.87 -1.24 5.48; Ru -0.79 -2.21 -5.58; Ru 4.19 -0.31 4.52; Ru -1.58 0.27 -6.07; Ru -2.81 -1.26 5.49; Ru -0.49 -5.27 3.52; Ru -2.03 1.22 5.99; Ru -3.91 1.20 -5.10; Ru -2.04 -3.72 4.99; Ru -0.79 4.61 -4.60; Ru -5.46 -0.33 -3.64; Ru -6.50 0.05 1.04; Ru 2.65 1.22 5.97; Ru 6.23 0.59 -2.66; Ru 3.11 0.27 -6.07; Ru -0.48 -2.19 6.47; Ru 1.56 3.68 -5.58; Ru -5.17 -0.32 4.53; Ru 0.31 0.29 6.96; Ru -4.38 2.17 5.01; Ru 0.77 -0.65 -7.05; Ru -0.79 2.75 -6.56; Ru 3.90 -2.21 -5.59; Ru -0.47 4.63 5.49; Ru 1.55 -3.13 -6.56; Ru 5.45 1.19 -5.10; Ru 0.30 -4.67 5.97; Ru 1.87 3.70 6.47; Ru -3.13 -3.13 -6.56; Ru 1.54 1.82 -7.55; Ru -0.47 2.77 7.45; Ru 4.21 -2.19 6.47; Ru -3.92 -0.65 -7.05; Ru -2.03 -0.64 7.94; Ru -4.37 0.29 6.96; Ru 1.87 -3.11 7.45; Ru -1.58 -1.60 -8.04; Ru -3.14 1.82 -7.55; Ru 2.65 -0.64 7.94; Ru -2.82 -3.12 7.45; Ru 5.00 0.29 6.96; Ru -0.79 0.88 -8.50; Ru -0.80 -4.06 -7.55; Ru -6.26 0.27 -6.07; Ru 3.10 -1.60 -8.04; Ru 1.88 1.83 8.43; Ru 5.45 -0.65 -7.05; Ru 0.32 -1.58 8.92; Ru -2.80 1.83 8.44; Ru 0.76 4.29 -8.04; Ru 0.75 -2.51 -8.98; Ru -0.46 -4.05 8.43; Ru 3.89 0.88 -8.50; Ru -0.47 0.90 9.39; Ru 0.31 5.25 7.94; Ru 1.54 -0.05 -9.50; Ru -1.59 3.38 -8.98; Ru -3.14 -0.05 -9.50; Ru -4.36 -1.59 8.92; Ru -3.93 -2.51 -8.99; Ru -5.47 0.89 -8.50; Ru 4.21 0.89 9.39; Ru 0.75 2.41 -10.02; Ru 5.00 -1.58 8.93; Ru -2.01 -2.50 9.87; Ru 0.33 3.39 9.87; Ru 2.67 -2.50 9.87; Ru 1.88 -0.05 10.39; Ru -0.80 -1.01 -10.54; Ru -1.60 -3.48 -10.02; Ru -5.16 0.90 9.39; Ru -2.80 -0.05 10.38; Ru -3.94 2.41 -10.02; Ru -1.58 1.53 -10.89; Ru 3.89 -1.01 -10.54; Ru -2.01 2.41 10.91; Ru 6.23 -0.05 -9.50; Ru 3.11 1.53 -10.89; Ru 0.33 -3.47 10.90; Ru 2.68 2.41 10.91; Ru -0.47 -1.01 11.43; Ru 1.60 -1.86 -11.37; Ru 0.76 -4.35 -10.89; Ru 0.32 1.53 11.77; Ru -3.08 -1.86 -11.37; Ru -5.48 -1.01 -10.55; Ru 0.58 0.53 -12.00; Ru -0.74 4.02 -11.37; Ru 4.22 -1.01 11.43; Ru 6.57 -0.05 10.38; Ru 1.82 -1.86 12.25; Ru -5.15 -1.01 11.43; Ru -4.37 1.53 11.77; Ru -4.11 0.53 -12.00; Ru -2.86 -1.86 12.25; Ru 5.00 1.53 11.77; Ru -0.52 4.02 12.25; Ru -0.63 -2.88 -12.58; Ru -1.84 0.53 12.88; Ru 1.71 3.00 -12.58; Ru 5.26 0.53 -12.00; Ru 2.84 0.53 12.88; Ru -2.97 3.00 -12.58; Ru 0.50 -5.36 12.88"}, "run_times": ["relaxations with the learned potential PET-MAD, which propose the guest's sites, 3 runs (96 to 156 atoms): 72 to 393 s each on 16 vCPUs (AMD EPYC).", "r²SCAN relaxation, 14 runs (96 to 157 atoms): 79 to 2,532 s each on 8 vCPUs (AMD EPYC, Intel Xeon).", "r²SCAN single point, with a search for lower electronic states, in the DFT code, 2 runs (96 atoms): 659 to 835 s each on 8 vCPUs (AMD EPYC).", "PBEsol stresses of the perfect crystal, for its lattice, in the DFT code (2 atoms): 13 s on 16 vCPUs (AMD EPYC).", "PBEsol single point, with a search for lower electronic states, in the DFT code, 2 runs (96 atoms): 377 to 493 s each on 8 vCPUs (AMD EPYC).", "RPBE stresses of the perfect crystal, for its lattice, in the DFT code (2 atoms): 13 s on 16 vCPUs (AMD EPYC).", "RPBE single point, with a search for lower electronic states, in the DFT code, 2 runs (96 atoms): 423 to 478 s each on 8 vCPUs (AMD EPYC).", "r²SCAN single point, with a search for lower electronic states, in the DFT code, 8 runs (156 to 157 atoms): 982 to 3,723 s each on 16 vCPUs (AMD EPYC, Intel Xeon).", "PBEsol single point, with a search for lower electronic states, in the DFT code (156 atoms): 671 s on 16 vCPUs (Intel Xeon).", "PBEsol single point, with a search for lower electronic states, in the DFT code, 2 runs (156 atoms): 27 to 42 s each on one H200.", "RPBE single point, with a search for lower electronic states, in the DFT code (156 atoms): 650 s on 16 vCPUs (AMD EPYC).", "RPBE single point, with a search for lower electronic states, in the DFT code, 2 runs (156 atoms): 26 to 41 s each on one H200.", "r²SCAN relaxation (156 atoms): 44 s on one H200.", "r²SCAN relaxation, in which at least one calculation stopped for want of memory, 4 runs: 1,853 to 4,157 s each on 16 vCPUs (Intel Xeon).", "r²SCAN relaxation, 6 runs (156 to 157 atoms): 50 to 65 s each on one H100.", "r²SCAN single point, with a search for lower electronic states, in the DFT code (156 atoms): 240 s on one H200.", "r²SCAN single point, with a search for lower electronic states, in the DFT code, 2 runs (156 to 157 atoms): 230 to 265 s each on one H100.", "PBEsol single point, with a search for lower electronic states, in the DFT code (156 atoms): 42 s on one H100.", "RPBE single point, with a search for lower electronic states, in the DFT code (156 atoms): 48 s on one H100."]}